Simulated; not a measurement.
{"what": "One Ar atom of 25 eV hits bare Si(111), with adatoms and rest atoms (2×2), along the normal, as an ion from a plasma would", "aimed_at": "point 1 of an evenly scattered sequence", "series": "Other records change one of the energy, the projectile, the angle, the aim and the surface.", "method": "Born–Oppenheimer dynamics on r²SCAN forces from plane-wave PAW DFT in VASP, at a cutoff of 400 eV, with the PAW files Si_GW, H_GW and Ar_GW, the Γ point, Gaussian smearing of 0.08 eV and no dipole correction. Our script moved the atoms by velocity Verlet, with a varying time step. The slab was relaxed in r²SCAN, to forces of 0.03 eV/Å, and starts at rest, with no thermal or zero-point motion. The Ar arrives as a neutral atom with 25 eV far from the surface, and stands for an ion that has been neutralised on its way in. The atoms at the slab's back are on weak springs, with friction and a mass of at least 16 daltons, so that they take up the shock as a deep solid would. Atoms over 5.0 Å to the side of the first contact have a weaker friction, which takes up what would have spread sideways, unless the projectile has touched them or they're off their sites. Spin-polarised states are tried as atoms come loose. They're also tried every 70 steps while a bond is broken. From 297 fs on, up to 32 more trials come every four steps while a recoil of B, C, N, O, S, Se, Mo or W that has been torn from its bonds has no moment, or has come back with a high spin (when a lower one is tried), and up to 20 of them every ten steps while a bond is broken and there's no spin. A torn recoil counts as loose. If a trial's state is lower, and the atom or group that gains the moment is loose, that gets the difference back as motion, having been pulled back by too high a state. Otherwise the difference is lost. Whatever comes clear of the slab is taken out of the cell, and its energy is corrected for the rest of its way by calculating it and the slab apart. The run ends 60 fs after the last atom had 1 eV or was on its way out, or at a limit of time or steps. It goes on for up to 510 fs after the hardest collision while a halogen, or a projectile heavier than He, is driven in and most of the energy is potential, since it may then rebound. This one first stopped at 357 fs, and was continued in case a displaced atom had been slow only at its turning point. If a bond has changed, an atom other than H is over 2 Å from its place, or the slab has gained or lost an atom, it's then relaxed with its back held, which is a sudden quench.", "surface": "The slab was cut from the bulk crystal, with 3 bilayers, adatoms on T4 sites and an H-capped back. The lowest bilayer and its H are held. The (2×2) pattern is a model of the real face's larger 7×7 reconstruction. The cell is Si₇₅H₁₂, over 154 Å², and 9.7 Å thick. Here only 36 atoms count as its back, and the rest are free.", "known_errors": "This is one trajectory, and no yield or mean. The first collision changes smoothly with the aim and the energy, but what leaves and what damage stays can change wholly with a shift of a few tenths of an Å, as a real surface's vibrations would bring. The surface is undamaged, where one under a plasma is soon disordered. The electrons stay in their ground state, so an ion's neutralisation energy and any heating of the electrons are left out. Along the part of its path that lies no more than 1 Å outside the slab, Lindhard and Scharff's formula puts the projectile's loss to them at 1.7 eV (7% of its energy), which is only a rough guide for so slow an atom. The usual cells' sizes and frictions were tested with the learned potential NEP89 and a ZBL repulsion, on 780 impacts of Ar at 25 to 75 eV on 13 surfaces, against cells of about 800 to 1,500 atoms, which for the amorphous ones were wider but no deeper. The projectile's fate was the same in 97%, and the energy that it kept differed by a mean 0.4% of the impact's. Where either cell lost an atom off its top, both lost as many in about 70%. The counts of broken bonds differed by 28% of their mean. This sort of impact hasn't been checked against measurements.", "depths": "Depths count down from the host's top, which is the highest atom of its own elements in the slab at rest, outside any loose molecule, and are negative above that. Bonds are judged by distance.", "first_atoms_near_the_line_of_flight_in_r²SCAN": [{"atom": "Si", "depth_Å": 1.28, "off_the_line_by_Å": 1.28, "bonded_to": "4 Si", "its_shortest_bond_Å": 2.38}, {"atom": "Si", "depth_Å": 1.81, "off_the_line_by_Å": 1.35, "bonded_to": "4 Si", "its_shortest_bond_Å": 2.36}, {"atom": "Si", "depth_Å": 4.21, "off_the_line_by_Å": 1.22, "bonded_to": "4 Si", "its_shortest_bond_Å": 2.36}, {"atom": "Si", "depth_Å": 5.07, "off_the_line_by_Å": 1.44, "bonded_to": "4 Si", "its_shortest_bond_Å": 2.36}], "outcome_in_r²SCAN": "The Ar is reflected, and keeps 3.31 eV (13.2% of its energy). Nothing else leaves within 540 fs. Once relaxed, atoms of the slab that have moved by over 1 Å: 6 Si (the deepest began 2.4 Å beneath the host's top), of which 1 took a like atom's place. The furthest move is 3.01 Å. Bonds between its remaining atoms that are broken: 8 Si–Si. New ones: 9 Si–Si (2.31 to 2.54 Å).", "the_trajectory_in_r²SCAN": {"fs": 540, "steps": 198, "the_projectile's_greatest_depth_Å": 3.28, "its_closest_approaches_Å": {"Si": 1.75}, "falls_to_a_lower_electronic_state": ["0.04 eV at 159 fs"], "what_came_clear": [{"what": "Ar", "through": "the top", "clear_after_fs": 297, "kinetic_energy_far_away_eV": 3.31, "degrees_from_the_normal": 20, "turned_by_degrees": 160, "cost_of_the_rest_of_its_way_when_taken_out_eV": 0.02}], "greatest_kinetic_energy_of_one_of_the_slab's_atoms_eV": {"Si": {"in_the_trajectory": 4.23, "from_a_head-on_collision_of_two_free_atoms": 24.24}}, "where_the_energy_is_at_the_end_eV": {"the_motion_of_all_that_left": 3.31, "the_motion_of_all_that_stayed": 4.61, "potential_energy": 7.4, "taken_up_by_friction": 9.7, "lost_in_changes_of_electronic_state": 0.04, "lost_by_the_total's_error": -0.06}, "some_steps": {"columns": ["fs", "the projectile's depth, Å", "its kinetic energy, eV", "its nearest atom, Å", "the slab's kinetic energy, eV", "the potential energy, eV"], "rows": [[1.2, -2.27, 25.03, "Si 3.78", 0.0, -0.02], [7.1, -1.62, 24.91, "Si 3.17", 0.0, 0.1], [13.0, -0.97, 24.21, "Si 2.60", 0.01, 0.79], [19.2, -0.32, 21.71, "Si 2.09", 0.08, 3.21], [25.9, 0.31, 15.08, "Si 1.76", 1.16, 8.82], [27.4, 0.44, 13.4, "Si 1.75", 1.85, 9.82], [34.5, 0.91, 8.81, "Si 1.85", 6.04, 10.18], [45.0, 1.44, 6.91, "Si 2.14", 8.84, 9.28], [87.2, 3.06, 1.55, "Si 2.20", 6.29, 17.12], [165.2, 2.11, 2.8, "Si 3.27", 5.3, 14.18], [237.2, -0.06, 2.9, "Si 3.02", 5.02, 12.56], [288.2, -1.96, 3.34, "Si 4.01", 4.87, 11.21], [330.2, null, null, null, 4.47, 10.94], [540.2, null, null, null, 4.61, 7.4]]}}, "the_hardest_collision": {"about": "The step with the greatest force on the projectile, before anything had left. Its potential energy counts from the slab at rest and the projectile far away, and is a single point in each method on r²SCAN's structures. ", "fs": 27.4, "depth_Å": 0.44, "nearest_atom": "Si", "distance_Å": 1.75, "r²SCAN_force_eV_per_Å": 18.2, "the_projectile's_kinetic_energy_eV": 13.4, "potential_energy_eV": {"r²SCAN": 9.81, "r²SCAN+rVV10": 9.65, "PBEsol": 9.13, "RPBE": 10.23}, "the_methods'_spread": "1.10 eV, which is 4% of the impact's energy"}, "afterwards": {"about": "The slab was relaxed in r²SCAN to forces of 0.07 eV/Å, which can leave a few tenths of an eV of strain. The lasting energy is that of this slab, and of each atom or group that was taken out, relaxed and at rest, over the untouched slab's and the free projectile's. The other methods' are single points on r²SCAN's structures. One k-point couples the damage to its periodic images, so each method's value includes +0.85 eV, by which a shifted 2×2 mesh changes r²SCAN's on the same structures.", "lasting_energy_eV (negative is downhill)": {"r²SCAN": 4.87, "r²SCAN+rVV10": 4.86, "PBEsol": 4.32, "RPBE": 4.44}, "methods_on_its_sign": "they agree", "starting_places_with_no_like_atom_within_1_Å": "5 Si", "net_moment_before_and_after_μB": [0.0, 2.0], "the_furthest_moves_of_over_1_Å": ["Si from -0.08 -1.35 -1.81 to -0.64 -4.28 -2.26", "Si from 3.18 0.69 0.00 to 2.74 -1.67 -0.60", "Si from 4.23 -1.13 -1.28 to 4.87 -2.77 -0.56", "Si from -0.08 -4.95 -1.81 to -0.05 -5.43 -0.13", "Si from 1.07 0.69 -1.28 to 0.18 0.27 -2.12", "Si from -3.48 -3.15 -2.40 to -2.57 -2.86 -2.03"]}, "starting_structure": {"about": "36 atoms at and beneath the first contact, relaxed in r²SCAN. All places are in Cartesian Å, with x and y from the aim, and z from the host's top. The line of flight crosses x = y = 0 at z = 2.00.", "cell": [[13.315, 0.0, 0.0], [-6.657, 11.531, 0.0], [0.0, 0.0, 23.7]], "r²SCAN_gap_on_these_k-points_eV": 0.8, "atoms": ["Si 3.18 0.69 0.00", "Si -3.48 -3.15 0.00", "Si -3.48 4.54 0.00", "Si 0.96 -3.15 -0.70", "Si 0.96 4.54 -0.70", "Si -5.70 0.69 -0.70", "Si 1.07 0.69 -1.28", "Si -2.43 -1.33 -1.28", "Si -2.43 2.72 -1.28", "Si 4.23 -1.13 -1.28", "Si 4.23 2.52 -1.28", "Si -2.43 -4.97 -1.28", "Si -0.08 -1.35 -1.81", "Si -0.08 2.74 -1.81", "Si -3.62 0.69 -1.81", "Si 3.03 -3.15 -1.81", "Si -0.08 -4.95 -1.81", "Si 3.03 4.54 -1.81", "Si 3.18 0.69 -2.40", "Si -3.48 -3.15 -2.40", "Si -3.48 4.54 -2.40", "Si -0.16 -1.21 -4.21", "Si -0.16 2.60 -4.21", "Si -3.47 0.70 -4.21", "Si 3.19 -3.15 -4.21", "Si -0.16 -5.08 -4.21", "Si 3.19 4.54 -4.21", "Si 3.18 0.70 -4.67", "Si -3.48 -3.15 -4.67", "Si -1.26 0.69 -5.07", "Si 2.03 -1.29 -5.11", "Si 2.03 2.68 -5.11", "Si -1.19 -3.15 -5.11", "Si -1.19 4.54 -5.11", "Si -4.63 -1.17 -5.11", "Si -1.26 0.69 -7.45"]}, "run_times": ["r²SCAN relaxation in VASP (87 atoms): 328 s on 32 vCPUs (Intel Xeon).", "single points of a free atom or molecule in VASP, in several spin states (r²SCAN) (1 atoms): 32 s on 16 vCPUs (AMD EPYC).", "a leg of a r²SCAN trajectory in VASP, 4 runs (88 atoms): 3,296 to 7,673 s each on 32 vCPUs (AMD EPYC).", "r²SCAN relaxation in VASP, after an impact, 2 runs (87 atoms): 1,300 to 3,650 s each on 32 vCPUs (AMD EPYC).", "single points in VASP (r²SCAN, r²SCAN+rVV10, PBEsol, RPBE), 3 runs (87 to 88 atoms): 107 to 235 s each on 32 vCPUs (AMD EPYC).", "single points of a free atom or molecule in VASP, in several spin states (r²SCAN, r²SCAN+rVV10, PBEsol, RPBE) (1 atoms): 54 s on 16 vCPUs (AMD EPYC).", "single point in VASP (r²SCAN), 2 runs (87 atoms): 183 to 470 s each on 32 vCPUs (AMD EPYC, Intel Xeon).", "r²SCAN single point in VASP, with Bader's charges by critic2 (87 atoms): 107 s on 32 vCPUs (AMD EPYC)."]}